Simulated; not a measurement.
{"reaction": "Sn(CH3O)2(CH3)2 + CH3OH → Sn(CH3O)3(CH3) + CH4", "what": "Protolysis in the gas: the CH3O of CH3OH takes the place of CH3 on Sn, and that leaves with its H.", "about": "One reaction of two uncharged molecules in the gas. The first is a precursor for atomic layer or chemical vapour deposition, a fragment of one or the product of its earlier exchanges, and the other a co-reactant, etchant, by-product or radical that it may meet. Such reactions run where doses overlap, and are only analogues of those on a surface. The reaction was listed by rule, so the same pair may react faster in another way, and its molecules may never have been made. Each is taken as a monomer, though some, such as BH3 and many of Al's, dimerise. Formulas show which atoms are joined, and no multiple bonds.", "method": {"program": "PySCF 2.15.1, in Gaussian basis sets with density fitting. Elements beyond Kr have scalar-relativistic core potentials, and lighter ones no relativity.", "search": "The learned potential OrbMol-v2 searched each molecule's shapes, conformers and spins. It sought the path from random guesses with the bonds half made, and by drawing the free molecules together, and followed each saddle down on both sides. Isomers of one complex are taken to interconvert freely.", "structures": "The lowest few forms of each molecule and the lowest path's saddles were relaxed in ωB97X-D3(BJ), in def2-TZVP with def2-SVP on C and H. So were that path's intermediates, and the reactants' complex and the deepest one where the potential binds them by over 34 kJ/mol, in one whole spin. That functional also gave the harmonic vibrations (by finite differences), the dipoles, the Mayer bond orders and the Hirshfeld charges, whose free atoms are spherical, spin-restricted Hartree–Fock ones.", "energies": "Single points on those structures in def2-TZVPD, with no counterpoise correction. ωB97M-V is the main method, and each molecule has the spin that is lowest in it. Open shells are unrestricted, and so is a singlet saddle, pair's complex or molecule with a partly filled d shell, where ωB97X-D3(BJ) finds that lower. Those states were tested for stability only in that functional, from which the others start. The d⁰ molecules of Cr, Ru and Os were tested too, unless a doubt says otherwise, but are taken as open shells only where all four functionals prefer that by 8 kJ/mol or more, since exact exchange favours it. Other singlet molecules are restricted and untested. r²SCAN has no exact exchange, and usually puts barriers too low. Spin–orbit coupling is left out, but for the levels of free O, OH and halogen atoms, which are from separate first-order PBE0 runs in our DFT code.", "CCSD(T)": "On restricted Hartree–Fock orbitals with a frozen core, in def2-TZVPP, plus MP2's change on going to def2-QZVPP. It isn't extrapolated to a complete basis. Transition metals' outer s and p shells, and the d shells of Ga to Br and In to I, are correlated in these valence bases with no counterpoise correction, which overbinds their saddles and complexes (by up to 26 kJ/mol, or 39%, in a few tests in MP2).", "thermal_terms": "Ideal gases at 1 bar, of rigid rotors with unscaled harmonic vibrations, each in one conformer. The entropy of modes under about 100 cm⁻¹ is damped by Grimme's formula. All the methods share these terms.", "rates": "Transition-state theory from the free reactants over each saddle, with Eckart's tunnelling. That is in series with their meeting, as hard spheres 5 Å across, and with the products' parting, by detailed balance with such a meeting (or for a single product, with its falling apart at kT/h). They're forward rates, in the limit of high pressure, with any complex in a steady state. An error of 10 kJ/mol changes one eightfold at 300 °C. The shared entropies' error can be tenfold too, and isn't in the spread."}, "known_errors": ["Against measurements on small molecules, ωB97M-V missed three of our five marks. Its reaction enthalpies are off by 7 kJ/mol on average (8%) in 27 cases with no transition metal, which passed, and by 20 (24%) in 14 with one, which missed. Its 16 rates of abstraction are off threefold on average, which passed. Its 12 other rates are off twentyfold, and their changes between like cases by 106%, which missed. The worst are its only two of transition metals: Ti(NMe2)4 with NH3 is ten million times too slow, for no known reason, and Fe(CO)4 with H2, which changes spin, 20,000 times too fast. Its 20 activation energies are off by 7 kJ/mol (42%), which missed. In that order CCSD(T), which lacks that Ti case, is off by 6%, 16%, elevenfold, eightfold and 21%. Four more cases have no calculated rate. Nearly all the rates are of silanes and germanes, and none is of Mo, W, Ru, Rh or Ir, nor of an exchange between centres, a silylation, an addition to an oxo or a transfer of O.", "In 47 random cases with a rate, most of them small, a separate search from other random starts gave one over ten times higher in 1 (2%), by 300,000 times, and over ten times lower in 2.", "DFT refines only the potential's lowest saddle for a stage, unless that fails. "], "molecules": {"Sn(CH3O)2(CH3)2": {"spin": "singlet", "reacting_bonds": ["Sn–C 2.11 Å, order 1.07"], "charges_e": ["Sn +0.66"], "dipole_D": 1.58, "symmetry_number": 2}, "CH3OH": {"spin": "singlet", "reacting_bonds": ["H–O 0.96 Å, order 0.98"], "dipole_D": 1.78, "symmetry_number": 1}, "Sn(CH3O)3(CH3)": {"spin": "singlet", "reacting_bonds": ["Sn–O 1.95 Å, order 0.88"], "charges_e": ["Sn +0.74"], "dipole_D": 0.14, "symmetry_number": 3}, "CH4": {"spin": "singlet", "reacting_bonds": ["H–C 1.10 Å, order 1.00"], "dipole_D": 0.0, "symmetry_number": 12}}, "reaction_enthalpy_at_298_K_kJ_mol": {"ωB97M-V": -43.5, "PW6B95-D3(BJ)": -47.4, "PBE0-D3(BJ)": -38.8, "r²SCAN-D4": -49.4, "CCSD(T)": -45.3, "range": "10.6 kJ/mol, 24% of their mean size", "signs": "agree"}, "of_which_zero_point_kJ_mol": -0.7, "reaction_entropy_at_298_K_J_mol_K": -41.9, "ωB97M-V_reaction_free_energy_at_1_bar_kJ_mol": {"100 °C": -28.1, "200 °C": -24.3, "300 °C": -20.6, "400 °C": -16.8}, "paths": [{"whole_spin": "singlet", "tries": 208, "path": "The lowest found. A lower one may exist.", "stages": [{"saddle_between": "the reactants' complex and the products' complex, by descents on the potential, whose saddle is like this one", "imaginary_mode_cm-1": "1333i", "enthalpy_over_the_free_reactants_at_298_K_kJ_mol": {"ωB97M-V": 116.8, "PW6B95-D3(BJ)": 118.1, "PBE0-D3(BJ)": 111.1, "r²SCAN-D4": 95.3, "range": "22.8 kJ/mol, 21% of their mean size", "signs": "agree"}, "of_which_zero_point_kJ_mol": -5.6, "entropy_at_298_K_J_mol_K": -179.7, "parting": ["Sn–C 2.42 Å, order 0.62", "H–O 1.18 Å, order 0.47"], "forming": ["Sn–O 2.14 Å, order 0.47", "H–C 1.45 Å, order 0.44"], "charge_on_the_first_reactants_atoms_e": -0.01, "structure_Å": "Sn 0.00 0.00 0.00; C -1.29 -1.67 -0.15; H -1.28 -2.05 -1.19; H -2.30 -1.37 0.13; H -0.94 -2.46 0.53; C -0.88 0.65 2.16; H -1.61 1.25 1.58; H -0.56 1.32 2.97; H -1.40 -0.21 2.60; C 2.08 -1.51 -1.39; H 2.73 -1.56 -2.28; H 2.71 -1.64 -0.49; H 1.40 -2.39 -1.44; O 1.39 -0.29 -1.39; C -0.08 2.28 -1.86; H -0.38 1.62 -2.70; H -0.53 3.27 -2.01; H 1.02 2.38 -1.91; O -0.52 1.78 -0.61; C 2.62 0.82 1.40; H 3.18 0.60 0.47; H 2.28 1.87 1.36; H 3.29 0.68 2.26; O 1.52 -0.08 1.50; H 0.53 0.34 2.00"}], "lowest_complexes_found": [{"what": "the reactants' complex", "enthalpy_over_the_free_reactants_at_298_K_kJ_mol": {"ωB97M-V": -39.1, "PW6B95-D3(BJ)": -35.5, "PBE0-D3(BJ)": -36.2, "r²SCAN-D4": -40.0, "range": "4.5 kJ/mol, 12% of their mean size", "signs": "agree"}, "entropy_at_298_K_J_mol_K": -160.1, "parting": ["Sn–C 2.10 Å, order 1.10", "H–O 0.98 Å, order 0.91"], "forming": ["Sn–O 2.75 Å, order 0.17", "H–C 3.41 Å, order 0.00"], "charge_on_the_first_reactants_atoms_e": -0.03}]}], "rates": {"°C": [100, 200, 300, 400], "log10_rate_constant_cm3_per_molecule_and_s": {"ωB97M-V": [-31.5, -28.1, -25.7, -24.0], "PW6B95-D3(BJ)": [-31.7, -28.2, -25.8, -24.1], "PBE0-D3(BJ)": [-30.7, -27.4, -25.2, -23.6], "r²SCAN-D4": [-28.5, -25.7, -23.7, -22.3], "range": [3.2, 2.5, 2.1, 1.8]}, "ωB97M-V_log10_chance_per_collision": [-22.1, -18.7, -16.4, -14.7], "ωB97M-V_limited_at_300_°C_by": "a saddle", "ωB97M-V_tunnelling_factor_at_the_highest_saddle": [4.1, 2.2, 1.7, 1.4]}, "run_times": ["search over shapes, conformers and spins, with the learned potential OrbMol-v2, 4 runs (5 to 20 atoms): 9 to 62 s each on 4 vCPUs (AMD EPYC, Intel Xeon).", "ωB97X-D3(BJ) relaxations and vibrations, and single points in four functionals, in PySCF, 2 runs (19 to 20 atoms): 967 to 2,445 s each on 8 vCPUs (AMD EPYC, Intel Xeon).", "ωB97X-D3(BJ) relaxations and vibrations, and single points in four functionals, in PySCF, 2 runs (5 to 6 atoms): 15 to 31 s each on 4 vCPUs (AMD EPYC).", "search for a reaction's path, with the learned potential OrbMol-v2, 2 runs (25 atoms): 963 to 1,290 s each on 16 vCPUs (AMD EPYC).", "ωB97X-D3(BJ) saddle search and vibrations, and single points in four functionals, in PySCF (25 atoms): 3,035 s on 8 vCPUs (AMD EPYC).", "ωB97X-D3(BJ) relaxation of a complex, its vibrations, and single points in four functionals, in PySCF (25 atoms): 3,202 s on 8 vCPUs (AMD EPYC).", "CCSD(T) in a triple-zeta basis, and MP2 in that and a quadruple-zeta one, in PySCF, 2 runs (19 to 20 atoms): 2,969 to 5,564 s each on 32 vCPUs (AMD EPYC).", "CCSD(T) in a triple-zeta basis, and MP2 in that and a quadruple-zeta one, in PySCF, 2 runs (5 to 6 atoms): 7 to 21 s each on 4 vCPUs (AMD EPYC)."]}